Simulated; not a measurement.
{"material": "P4₂/mnm IrO₂(100) on Pm-3m SrTiO₃(110)", "family": "metals on semiconductors and insulators", "design": {"substrate": "SrTiO3", "film": "IrO2", "fit": 1}, "method": "One abrupt interface between two stoichiometric slabs in vacuum, at 0 K, with the film strained to the substrate. Indices are on the axes of each space group's standard setting. Each crystal was relaxed beforehand in r²SCAN+rVV10 in VASP. The learned potential PET-MAD ranked its faces and endings, and with D3 chose the arrangement, and but for magnetic metals and some other magnets set the film's thinning and inner displacements and each slab's far face, which DFT holds as they are. r²SCAN+rVV10 in our DFT code (PAW, 480 eV, dipole correction) relaxed up to 6 Å on each side of the interface, and the same atoms of each slab alone, for up to three pairs of endings. The values are those of the pair with the highest work of separation less the cost of its two cuts, which is the potential's less what the bare slabs gain in DFT. Band edges are those of the unstrained bulk crystals in HSE06, plus any spin–orbit shift from r²SCAN in VASP, lined up by the atoms' potentials in each slab's middle, and followed to the interface along any field there.", "check_against_measurements": {"summary": "The barriers were compared with published measurements on 249 pairs, whatever face was measured and with a pair's two barriers related by its measured gap, and were 0.45 eV off for electrons and 0.53 for holes (root mean square), with the largest misses on wide gaps. Their differences between two substrates under one metal beat predicting none, though for electrons only narrowly without the gaps of over 5 eV, but those between two metals on one substrate didn't: they were 0.44 eV off against 0.38, though 70% of those measured at 0.2 eV or more had the right sign. The works were compared with those of 62 pairs, mostly from liquid drops on ceramics or glass and then raised by 28% (the median by which the solid metals' calculated surface energies exceed their liquids' measured surface tensions), and were 0.76 J/m² too high on average, most of all on nitrides, SiC and diamond, and their differences were worse than predicting none (1.04 against 0.54 J/m²). The dipole is unchecked. Where two metals' barriers were calculated to differ by 0.65 eV or more, the measured difference was typically a third of that, so a ranking of metals is the calculation's, and may not hold in real contacts. The 25 electron barriers that were calculated at 0.6 eV or less, with 1.5 eV or more for holes, were 0.5 eV too low on average. About a fifth of the library was added after this comparison: most of its magnets, ordered alloys and semimetals, every crystal of over 24 atoms, and those with Pr, Nd or a noble gas. Eleven electron barriers with those metals, seven of them Cr's, were then 0.77 eV off, or 0.43 without Cr on BN, which was 2.2 eV too low. Three more were stopped unfinished.", "properties": {"electron barrier": {"bar": "missed, with an error in a change of substrate of 0.63 eV, against a bar of 0.40 and 1.31 for predicting no change", "least_change_taken_as_resolved": "0.65 eV"}, "hole barrier": {"bar": "missed, with an error in a change of substrate of 0.80 eV, against a bar of 0.40 and 1.71 for predicting no change", "least_change_taken_as_resolved": "0.8 eV"}}, "failed": {"a barrier's change between two metals on one substrate": "an error of 0.44 eV, against a bar of 0.40 and 0.38 for predicting no change", "work of separation": "an error in a change of 1.04 J/m², against a bar of 0.45 and 0.54 for predicting no change"}}, "known_limit": "Against measurements of liquid metals on crystals with a gap, this method's works of separation did worse than predicting no change. They are those of ideal, clean faces, and can be many times the measured ones, above all on diamond, SiC and nitrides.", "warnings": ["Nothing tests how far the two crystals would react in time, or whether this interface could be grown. Other faces, endings or oxygen contents can give very different values."], "caution": "Some of these results are doubtful; see the notes after them.", "substrate": {"formula": "SrTiO3", "space_group": "Pm-3m", "lattice_lengths_A": [3.902, 3.902, 3.902], "face": "(110)", "cells_in_the_ending": 1, "outer_planes_before_relaxing": "O, SrTiO at 1.4 Å, O₂ at 2.8 Å (the cut goes through a plane of O₂, and leaves it partly filled, with O)", "on_the_relaxed_bare_face": "each element's outermost atom lies at a depth of 0.0 Å for O, 1.0 Å for Ti and 1.0 Å for Sr", "hse06_gap_eV": 3.34, "r2scan_rvv10_gap_without_spin_orbit_coupling_eV": 2.27, "spin_orbit_coupling_included": true, "bare_ionisation_energy_eV": 7.16, "bare_electron_affinity_eV": 3.83}, "film": {"formula": "IrO2", "space_group": "P4_2/mnm", "lattice_lengths_A": [4.47, 4.47, 3.159], "face": "(100)", "cells_in_the_ending": 1, "outer_planes_before_relaxing": "O, Ir at 0.9 Å, O at 1.7 Å, O at 2.2 Å", "on_the_relaxed_bare_face": "each element's outermost atom lies at a depth of 0.0 Å for O and 0.9 Å for Ir", "note": "The lattice lengths are the unstrained crystal's, and the bare levels the strained film's.", "bare_work_function_eV": 6.22}, "fit": "3 cells of IrO₂(100) on 2 of SrTiO₃(110), with [01-1] along [1-10], in 43.1 Å² and 124 atoms; the film is strained by +0.9% and +0.8% in the plane and −1.1% along its normal", "values": {"electron_barrier_eV": 1.01, "hole_barrier_eV": 2.33, "work_of_separation_J_per_m2": 2.39, "shortest_distance_across_A": 1.84, "interface_dipole_eV": 1.39}, "standard_errors": {}, "definitions": {"electron_barrier_eV": "The substrate's conduction edge less the Fermi level.", "hole_barrier_eV": "The Fermi level less the substrate's valence edge.", "work_of_separation_J_per_m2": "The energy to part the interface into two relaxed slabs, with the film still strained.", "shortest_distance_across_A": "The shortest distance between an atom of the substrate and one of the film.", "interface_dipole_eV": "How far joining raises the film's levels against the substrate's, from where a common vacuum level puts them."}, "search": ["the learned potential PET-MAD, with D3's dispersion, relaxed 32 placings, and has a work of separation of 2.19 J/m² for this one", "SrTiO₃ ends, before relaxing and in one cell of its face, in O, SrTiO at 1.4 Å, O₂ at 2.8 Å (the cut goes through a plane of O₂, and leaves it partly filled, with O)", "IrO₂ ends, before relaxing and in one cell of its face, in O, Ir at 0.9 Å, O at 1.7 Å, O at 2.2 Å"], "other_endings": [], "bonding": "shortest distance across 1.84 Å (O–Ti, the film's atom first); contacts within 1.17 times their covalent radii and 0.7 Å of both atoms' shortest: O–Ti 4.6 per nm² at 1.84–2.30 Å, Ir–O 7.0 per nm² at 1.94–2.01 Å, O–Sr 4.6 per nm² at 2.42–2.50 Å", "structure": {"cell_A": [[0.0, 5.518, 0.0], [-7.804, 0.0, 0.0], [0.0, 0.0, 46.08]], "symbols": "O Sr Ti O O O Sr Ti O O O Sr Ti O O O Sr Ti O O O Sr Ti O O O Sr Ti O O O Sr Ti O O O Sr Ti O O O Sr Ti O O O Sr Ti O O O Sr Ti O O O Sr Ti O O O Sr Ti O O O Sr Ti O O O Ir O O Ir O O Ir O O Ir O O Ir O O Ir O O Ir O O Ir O O Ir O O Ir O O Ir O O Ir O O Ir O O Ir O O Ir O O Ir O O Ir O O Ir O", "substrate_atoms": 70, "positions_from_the_learned_potential_A": [[-1.95, 4.44, 6.82], [-3.9, 0.07, 7.9], [-1.95, 3.03, 7.85], [-3.9, 2.6, 7.72], [-1.95, 1.2, 9.14], [-1.95, 3.96, 9.4], [-3.9, 2.79, 10.67], [-1.95, 0.07, 10.62], [-3.9, 5.5, 10.63], [-1.95, 4.14, 12.02], [-1.95, 1.38, 12.02], [-3.9, 0.0, 13.4], [-1.95, 2.76, 13.4], [-3.9, 2.76, 13.4], [-1.95, 1.38, 14.78], [-1.95, 4.14, 14.78], [-3.9, 2.76, 16.16], [-1.95, 0.0, 16.16], [-3.9, 0.0, 16.16], [-1.95, 4.14, 17.54], [-1.95, 1.38, 17.54], [-3.9, 0.0, 18.92], [-1.95, 2.76, 18.92], [-3.9, 2.76, 18.92], [-1.98, 1.28, 20.23], [-1.96, 4.01, 20.35], [-3.86, 2.81, 21.54], [-1.93, 0.07, 21.7], [-3.92, 5.45, 21.72], [-1.79, 4.14, 23.28], [-1.78, 1.32, 22.95], [-3.93, 0.3, 24.14], [-2.44, 3.46, 24.91], [-3.86, 2.6, 23.92], [-2.0, 5.09, 25.74], [-5.85, 4.44, 6.82], [-7.8, 0.07, 7.9], [-5.85, 3.03, 7.85], [-7.8, 2.6, 7.72], [-5.85, 1.2, 9.14], [-5.85, 3.96, 9.4], [-7.8, 2.79, 10.67], [-5.85, 0.07, 10.62], [-7.8, 5.5, 10.63], [-5.85, 4.14, 12.02], [-5.85, 1.38, 12.02], [0.0, 0.0, 13.4], [-5.85, 2.76, 13.4], [0.0, 2.76, 13.4], [-5.85, 1.38, 14.78], [-5.85, 4.14, 14.78], [0.0, 2.76, 16.16], [-5.85, 0.0, 16.16], [0.0, 0.0, 16.16], [-5.85, 4.14, 17.54], [-5.85, 1.38, 17.54], [0.0, 0.0, 18.92], [-5.85, 2.76, 18.92], [0.0, 2.76, 18.92], [-5.83, 1.3, 20.25], [-5.83, 4.04, 20.37], [-0.05, 2.84, 21.7], [-5.92, 0.1, 21.68], [-7.79, 5.44, 21.54], [-6.07, 4.25, 23.31], [-6.0, 1.47, 23.01], [-0.06, 0.23, 24.42], [-5.6, 3.01, 24.57], [-6.66, 1.9, 25.59], [-4.24, 3.76, 25.77], [-6.64, 1.43, 39.26], [-7.64, 0.07, 38.26], [-5.81, 0.25, 37.41], [-0.62, 1.19, 36.93], [-7.61, 2.8, 36.05], [-6.8, 4.42, 35.18], [-6.81, 1.66, 34.69], [-7.61, 0.04, 33.82], [-5.82, 0.27, 32.98], [-0.61, 1.19, 32.46], [-7.61, 2.81, 31.61], [-6.82, 4.43, 30.76], [-6.81, 1.67, 30.24], [-7.63, 0.05, 29.37], [-5.85, 0.29, 28.58], [-0.58, 1.14, 27.95], [-7.55, 2.79, 27.1], [-6.67, 4.33, 26.12], [-1.44, 5.11, 39.26], [-2.44, 3.75, 38.26], [-0.61, 3.93, 37.41], [-3.22, 4.87, 36.93], [-2.41, 0.96, 36.05], [-1.6, 2.58, 35.18], [-1.6, 5.34, 34.69], [-2.41, 3.72, 33.82], [-0.61, 3.95, 32.98], [-3.21, 4.87, 32.46], [-2.41, 0.97, 31.61], [-1.59, 2.57, 30.74], [-1.6, 5.34, 30.24], [-2.4, 3.72, 29.39], [-0.61, 3.93, 28.49], [-3.27, 4.93, 28.14], [-2.44, 0.89, 27.17], [-1.49, 2.36, 26.04], [-4.04, 3.27, 39.26], [-5.04, 1.91, 38.26], [-3.21, 2.09, 37.41], [-5.82, 3.03, 36.93], [-5.01, 4.64, 36.05], [-4.2, 0.74, 35.18], [-4.2, 3.5, 34.69], [-5.01, 1.88, 33.82], [-3.22, 2.11, 32.98], [-5.82, 3.03, 32.46], [-5.01, 4.65, 31.61], [-4.2, 0.75, 30.75], [-4.2, 3.51, 30.25], [-5.01, 1.9, 29.39], [-3.19, 2.13, 28.52], [-5.83, 3.06, 28.03], [-5.03, 4.72, 27.24], [-4.27, 0.82, 26.45]], "relaxed_positions_A": [[-1.95, 4.44, 6.82], [-3.9, 0.07, 7.9], [-1.95, 3.03, 7.85], [-3.9, 2.6, 7.72], [-1.95, 1.2, 9.14], [-1.95, 3.96, 9.4], [-3.9, 2.79, 10.67], [-1.95, 0.07, 10.62], [-3.9, 5.5, 10.63], [-1.95, 4.14, 12.02], [-1.95, 1.38, 12.02], [-3.9, 0.0, 13.4], [-1.95, 2.76, 13.4], [-3.9, 2.76, 13.4], [-1.95, 1.38, 14.78], [-1.95, 4.14, 14.78], [-3.9, 2.76, 16.16], [-1.95, 0.0, 16.16], [-3.9, 0.0, 16.16], [-1.95, 4.14, 17.54], [-1.95, 1.38, 17.54], [-3.9, 0.0, 18.92], [-1.95, 2.76, 18.92], [-3.9, 2.76, 18.92], [-1.98, 1.28, 20.23], [-1.96, 4.01, 20.35], [-3.87, 2.8, 21.56], [-1.93, 0.06, 21.69], [-3.91, 5.45, 21.72], [-1.79, 4.12, 23.29], [-1.78, 1.31, 22.96], [-3.93, 0.3, 24.15], [-2.44, 3.47, 24.93], [-3.85, 2.59, 23.94], [-1.98, 5.1, 25.73], [-5.85, 4.44, 6.82], [-7.8, 0.07, 7.9], [-5.85, 3.03, 7.85], [-7.8, 2.6, 7.72], [-5.85, 1.2, 9.14], [-5.85, 3.96, 9.4], [-7.8, 2.79, 10.67], [-5.85, 0.07, 10.62], [-7.8, 5.5, 10.63], [-5.85, 4.14, 12.02], [-5.85, 1.38, 12.02], [0.0, 0.0, 13.4], [-5.85, 2.76, 13.4], [0.0, 2.76, 13.4], [-5.85, 1.38, 14.78], [-5.85, 4.14, 14.78], [0.0, 2.76, 16.16], [-5.85, 0.0, 16.16], [0.0, 0.0, 16.16], [-5.85, 4.14, 17.54], [-5.85, 1.38, 17.54], [0.0, 0.0, 18.92], [-5.85, 2.76, 18.92], [0.0, 2.76, 18.92], [-5.83, 1.3, 20.25], [-5.83, 4.04, 20.37], [-0.04, 2.82, 21.7], [-5.91, 0.09, 21.67], [-7.79, 5.43, 21.55], [-6.04, 4.25, 23.31], [-5.98, 1.46, 23.01], [-0.04, 0.22, 24.4], [-5.6, 3.0, 24.59], [-6.69, 1.9, 25.58], [-4.24, 3.79, 25.75], [-6.66, 1.45, 39.24], [-7.65, 0.1, 38.25], [-5.83, 0.28, 37.4], [-0.64, 1.22, 36.91], [-7.63, 2.83, 36.04], [-6.82, 4.44, 35.16], [-6.82, 1.69, 34.67], [-7.63, 0.07, 33.81], [-5.83, 0.29, 32.96], [-0.63, 1.21, 32.44], [-7.63, 2.83, 31.6], [-6.83, 4.45, 30.75], [-6.83, 1.69, 30.23], [-7.64, 0.07, 29.37], [-5.87, 0.31, 28.58], [-0.6, 1.16, 27.95], [-7.55, 2.79, 27.11], [-6.68, 4.34, 26.12], [-1.46, 5.13, 39.24], [-2.45, 3.78, 38.25], [-0.63, 3.96, 37.4], [-3.24, 4.9, 36.91], [-2.43, 0.99, 36.04], [-1.62, 2.6, 35.16], [-1.62, 5.37, 34.67], [-2.43, 3.75, 33.81], [-0.63, 3.97, 32.96], [-3.23, 4.89, 32.44], [-2.42, 0.99, 31.6], [-1.6, 2.59, 30.74], [-1.61, 5.35, 30.24], [-2.41, 3.74, 29.39], [-0.63, 3.95, 28.49], [-3.27, 4.93, 28.14], [-2.44, 0.9, 27.17], [-1.48, 2.37, 26.05], [-4.06, 3.29, 39.24], [-5.05, 1.94, 38.25], [-3.23, 2.12, 37.4], [-5.84, 3.06, 36.91], [-5.03, 4.67, 36.04], [-4.22, 0.76, 35.16], [-4.22, 3.53, 34.67], [-5.03, 1.91, 33.81], [-3.23, 2.13, 32.96], [-5.83, 3.05, 32.44], [-5.03, 4.67, 31.59], [-4.22, 0.77, 30.75], [-4.21, 3.52, 30.24], [-5.03, 1.92, 29.38], [-3.2, 2.15, 28.52], [-5.83, 3.07, 28.03], [-5.03, 4.72, 27.25], [-4.28, 0.84, 26.47]], "largest_force_eV_per_A": 0.017}, "notes_on_the_results": {"warnings": ["SrTiO₃'s bare levels, and so the dipole, are those of its partly filled plane, and may be far from a real surface's. So may the line-up, where the crystals hardly bond.", "The joined cell has rearranged, moving an atom of O in SrTiO₃ by 1.8 Å, and another search could end elsewhere.", "The crystals have begun to react or mix, and the values include that. These atoms have lost at least half of their shortest bonds to their own crystal, and are bonded to the other: 1 O of SrTiO₃ (from Ti to Ir)."]}, "run_times": ["structure search with the learned potential PET-MAD and D3 (124 atoms): 510 s on 16 vCPUs (AMD EPYC).", "r²SCAN+rVV10 potentials and edges of a bulk crystal in our DFT code (5 atoms): 4 s on 16 vCPUs (AMD EPYC).", "HSE06 band edges of a bulk crystal in our DFT code (5 atoms): 5 s on 16 vCPUs (Intel Xeon).", "r²SCAN+rVV10 relaxation of a slab in our DFT code, 3 runs (54 to 124 atoms): 36 to 247 s each on 16 vCPUs (AMD EPYC).", "r²SCAN+rVV10 single point of a slab in our DFT code, 3 runs (54 to 124 atoms): 39 to 295 s each on 16 vCPUs (AMD EPYC)."]}